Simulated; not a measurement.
{"reaction": "Ga(CH3)3 + CH3 → Ga(CH2)(CH3)2 + CH4", "what": "Abstraction in the gas: CH3 takes H from C.", "about": "One reaction of two uncharged molecules in the gas. The first is a precursor for atomic layer or chemical vapour deposition, a fragment of one or the product of its earlier exchanges, and the other a co-reactant, etchant, by-product or radical that it may meet. Such reactions run where doses overlap, and are only analogues of those on a surface. The reaction was listed by rule, so the same pair may react faster in another way, and its molecules may never have been made. Each is taken as a monomer, though some, such as BH3 and many of Al's, dimerise. Formulas show which atoms are joined, and no multiple bonds.", "method": {"program": "PySCF 2.15.1, in Gaussian basis sets with density fitting. Elements beyond Kr have scalar-relativistic core potentials, and lighter ones no relativity.", "search": "The learned potential OrbMol-v2 searched each molecule's shapes, conformers and spins. It sought the path from random guesses with the bonds half made, and by drawing the free molecules together, and followed each saddle down on both sides. Isomers of one complex are taken to interconvert freely.", "structures": "The lowest few forms of each molecule and the lowest path's saddles were relaxed in ωB97X-D3(BJ), in def2-TZVP with def2-SVP on C and H. So were that path's intermediates, and the reactants' complex and the deepest one where the potential binds them by over 34 kJ/mol, in one whole spin. That functional also gave the harmonic vibrations (by finite differences), the dipoles, the Mayer bond orders and the Hirshfeld charges, whose free atoms are spherical, spin-restricted Hartree–Fock ones.", "energies": "Single points on those structures in def2-TZVPD, with no counterpoise correction. ωB97M-V is the main method, and each molecule has the spin that is lowest in it. Open shells are unrestricted, and so is a singlet saddle, pair's complex or molecule with a partly filled d shell, where ωB97X-D3(BJ) finds that lower. Those states were tested for stability only in that functional, from which the others start. The d⁰ molecules of Cr, Ru and Os were tested too, unless a doubt says otherwise, but are taken as open shells only where all four functionals prefer that by 8 kJ/mol or more, since exact exchange favours it. Other singlet molecules are restricted and untested. r²SCAN has no exact exchange, and usually puts barriers too low. Spin–orbit coupling is left out, but for the levels of free O, OH and halogen atoms, which are from separate first-order PBE0 runs in our DFT code.", "CCSD(T)": "On restricted Hartree–Fock orbitals with a frozen core, in def2-TZVPP, plus MP2's change on going to def2-QZVPP. It isn't extrapolated to a complete basis. Transition metals' outer s and p shells, and the d shells of Ga to Br and In to I, are correlated in these valence bases with no counterpoise correction, which overbinds their saddles and complexes (by up to 26 kJ/mol, or 39%, in a few tests in MP2).", "thermal_terms": "Ideal gases at 1 bar, of rigid rotors with unscaled harmonic vibrations, each in one conformer. The entropy of modes under about 100 cm⁻¹ is damped by Grimme's formula. All the methods share these terms.", "rates": "Transition-state theory from the free reactants over each saddle, with Eckart's tunnelling. That is in series with their meeting, as hard spheres 5 Å across, and with the products' parting, by detailed balance with such a meeting (or for a single product, with its falling apart at kT/h). They're forward rates, in the limit of high pressure, with any complex in a steady state. An error of 10 kJ/mol changes one eightfold at 300 °C. The shared entropies' error can be tenfold too, and isn't in the spread."}, "known_errors": ["Against measurements on small molecules, ωB97M-V missed three of our five marks. Its reaction enthalpies are off by 7 kJ/mol on average (8%) in 27 cases with no transition metal, which passed, and by 20 (24%) in 14 with one, which missed. Its 16 rates of abstraction are off threefold on average, which passed. Its 12 other rates are off twentyfold, and their changes between like cases by 106%, which missed. The worst are its only two of transition metals: Ti(NMe2)4 with NH3 is ten million times too slow, for no known reason, and Fe(CO)4 with H2, which changes spin, 20,000 times too fast. Its 20 activation energies are off by 7 kJ/mol (42%), which missed. In that order CCSD(T), which lacks that Ti case, is off by 6%, 16%, elevenfold, eightfold and 21%. Four more cases have no calculated rate. Nearly all the rates are of silanes and germanes, and none is of Mo, W, Ru, Rh or Ir, nor of an exchange between centres, a silylation, an addition to an oxo or a transfer of O.", "In 47 random cases with a rate, most of them small, a separate search from other random starts gave one over ten times higher in 1 (2%), by 300,000 times, and over ten times lower in 2.", "DFT refines only the potential's lowest saddle for a stage, unless that fails. "], "molecules": {"Ga(CH3)3": {"spin": "singlet", "reacting_bonds": ["C–H 1.10 Å, order 0.95"], "charges_e": ["Ga +0.52", "C -0.29"], "dipole_D": 0.0, "symmetry_number": 6}, "CH3": {"spin": "doublet", "dipole_D": 0.0, "symmetry_number": 6}, "Ga(CH2)(CH3)2": {"spin": "doublet", "charges_e": ["Ga +0.49"], "dipole_D": 0.1, "symmetry_number": 2}, "CH4": {"spin": "singlet", "reacting_bonds": ["C–H 1.10 Å, order 1.00"], "dipole_D": 0.0, "symmetry_number": 12}}, "reaction_enthalpy_at_298_K_kJ_mol": {"ωB97M-V": -23.6, "PW6B95-D3(BJ)": -25.5, "PBE0-D3(BJ)": -23.0, "r²SCAN-D4": -22.2, "CCSD(T)": -22.7, "range": "3.3 kJ/mol, 14% of their mean size", "signs": "agree"}, "of_which_zero_point_kJ_mol": 6.7, "reaction_entropy_at_298_K_J_mol_K": -2.0, "ωB97M-V_reaction_free_energy_at_1_bar_kJ_mol": {"100 °C": -23.1, "200 °C": -23.2, "300 °C": -23.3, "400 °C": -23.4}, "paths": [{"whole_spin": "doublet", "tries": 208, "path": "The lowest found. A lower one may exist.", "stages": [{"saddle_between": "the reactants' complex and the products' complex, by descents on the potential, whose saddle is like this one", "imaginary_mode_cm-1": "1721i", "enthalpy_over_the_free_reactants_at_298_K_kJ_mol": {"ωB97M-V": 48.5, "PW6B95-D3(BJ)": 37.5, "PBE0-D3(BJ)": 32.6, "r²SCAN-D4": 32.5, "CCSD(T)": 48.5, "range": "16.0 kJ/mol, 40% of their mean size", "signs": "agree"}, "of_which_zero_point_kJ_mol": -1.5, "entropy_at_298_K_J_mol_K": -113.9, "parting": ["C–H 1.30 Å, order 0.57"], "forming": ["C–H 1.40 Å, order 0.48"], "charge_on_the_first_reactants_atoms_e": 0.0, "spin_on_them": 0.47, "structure_Å": "Ga 0.00 0.00 0.00; C 0.30 -1.95 -0.07; H 1.32 -2.24 0.20; H 0.08 -2.34 -1.08; H -0.39 -2.46 0.62; C -1.70 0.75 -0.66; H -1.91 0.41 -1.68; H -2.54 0.39 -0.03; H -1.72 1.85 -0.65; C 1.41 1.19 0.63; H 2.07 1.52 -0.45; H 1.11 2.18 1.02; H 2.21 0.76 1.26; C 2.83 1.93 -1.55; H 3.35 1.02 -1.88; H 3.51 2.70 -1.15; H 2.09 2.31 -2.26"}], "lowest_complexes_found": [{"what": "the reactants' complex", "enthalpy_over_the_free_reactants_at_298_K_kJ_mol": {"ωB97M-V": -18.0, "PW6B95-D3(BJ)": -18.2, "PBE0-D3(BJ)": -19.3, "r²SCAN-D4": -22.0, "range": "4.0 kJ/mol, 21% of their mean size", "signs": "agree"}, "entropy_at_298_K_J_mol_K": -123.8, "parting": ["C–H 1.10 Å, order 0.95"], "forming": ["C–H 3.43 Å, order 0.00"], "other_bonds_between_the_two": ["Ga–C 2.56 Å, order 0.28"], "charge_on_the_first_reactants_atoms_e": -0.14, "spin_on_them": 0.16}]}], "rates": {"°C": [100, 200, 300, 400], "log10_rate_constant_cm3_per_molecule_and_s": {"ωB97M-V": [-18.2, -17.1, -16.3, -15.6], "PW6B95-D3(BJ)": [-16.8, -15.9, -15.3, -14.8], "PBE0-D3(BJ)": [-16.1, -15.4, -14.8, -14.4], "r²SCAN-D4": [-16.1, -15.4, -14.8, -14.4], "CCSD(T)": [-18.2, -17.1, -16.3, -15.6], "range": [2.1, 1.7, 1.5, 1.2]}, "ωB97M-V_log10_chance_per_collision": [-9.0, -7.9, -7.1, -6.5], "ωB97M-V_limited_at_300_°C_by": "a saddle", "ωB97M-V_tunnelling_factor_at_the_highest_saddle": [9.8, 3.7, 2.4, 1.9]}, "run_times": ["search over shapes, conformers and spins, with the learned potential OrbMol-v2, 4 runs (4 to 13 atoms): 9 to 23 s each on 4 vCPUs (AMD EPYC, Intel Xeon).", "ωB97X-D3(BJ) relaxations and vibrations, and single points in four functionals, in PySCF, 4 runs (4 to 13 atoms): 15 to 506 s each on 4 vCPUs (AMD EPYC, Intel Xeon).", "search for a reaction's path, with the learned potential OrbMol-v2, 2 runs (17 atoms): 199 to 397 s each on 16 vCPUs (AMD EPYC, Intel Xeon).", "ωB97X-D3(BJ) saddle search and vibrations, and single points in four functionals, in PySCF (17 atoms): 582 s on 8 vCPUs (AMD EPYC).", "ωB97X-D3(BJ) relaxation of a complex, its vibrations, and single points in four functionals, in PySCF (17 atoms): 535 s on 8 vCPUs (AMD EPYC).", "CCSD(T) in a triple-zeta basis, and MP2 in that and a quadruple-zeta one, in PySCF (17 atoms): 3,737 s on 32 vCPUs (AMD EPYC).", "CCSD(T) in a triple-zeta basis, and MP2 in that and a quadruple-zeta one, in PySCF (13 atoms): 567 s on 8 vCPUs (Intel Xeon).", "CCSD(T) in a triple-zeta basis, and MP2 in that and a quadruple-zeta one, in PySCF, 2 runs (4 to 5 atoms): 7 to 11 s each on 4 vCPUs (AMD EPYC).", "CCSD(T) in a triple-zeta basis, and MP2 in that and a quadruple-zeta one, in PySCF (12 atoms): 1,680 s on 16 vCPUs (AMD EPYC)."]}